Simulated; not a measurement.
{"material": "P-3c1 Mg₄Nb₂O₉(0001) on P6₃/mmc MoSe₂(0001)", "family": "junctions of semiconductors and insulators", "design": {"substrate": "MoSe2", "film": "Mg4Nb2O9", "fit": 1}, "method": "One abrupt interface between two stoichiometric slabs in vacuum, at 0 K, with the film strained to the substrate. Indices are on the axes of each space group's standard setting. Each crystal was relaxed beforehand in r²SCAN+rVV10 in VASP. The learned potential PET-MAD ranked its faces and endings, and with D3 chose the arrangement, and but for magnetic metals and some other magnets set the film's thinning and inner displacements and each slab's far face, which DFT holds as they are. r²SCAN+rVV10 in our DFT code (PAW, 480 eV, dipole correction) relaxed up to 6 Å on each side of the interface, and the same atoms of each slab alone, for up to three pairs of endings. The values are those of the pair with the highest work of separation less the cost of its two cuts, which is the potential's less what the bare slabs gain in DFT. Band edges are those of the unstrained bulk crystals in HSE06, plus any spin–orbit shift from r²SCAN in VASP, lined up by the atoms' potentials in each slab's middle, and followed to the interface along any field there.", "check_against_measurements": {"summary": "The valence offsets were compared with published measurements on 103 pairs, whatever face was measured, and the conduction offsets on 40, many of them derived from measured gaps. They were 0.91 and 0.93 eV off (root mean square). Half of the valence offsets were within 0.38 eV, but 19 missed by over 1 eV, and the worst by 3.9 eV. Sorted afterwards, those with a face that is said to be made neutral by a partly filled plane, or with a warning of a field, did no better than predicting no change, and those with a gap of over 6 eV were about 1.2 eV off. The work and the dipole are unchecked. About a fifth of the library was added after this comparison: most of its magnets, ordered alloys and semimetals, every crystal of over 24 atoms, and those with Pr, Nd or a noble gas.", "properties": {"valence offset": {"bar": "missed, with a mean error in a change of 0.92 eV, against a bar of 0.35 and 1.76 for predicting no change", "least_change_taken_as_resolved": "0.95 eV"}, "conduction offset": {"bar": "missed, with a mean error in a change of 0.70 eV, against a bar of 0.35 and 1.42 for predicting no change", "least_change_taken_as_resolved": "0.95 eV"}}}, "warnings": ["Only those faces of Mg₄Nb₂O₉ that have small cells were tried, so it may have one of lower energy.", "Nothing tests how far the two crystals would react in time, or whether this interface could be grown. Other faces, endings or oxygen contents can give very different values."], "substrate": {"formula": "MoSe2", "space_group": "P6_3/mmc", "lattice_lengths_A": [3.31, 3.31, 13.126], "face": "(0001)", "cells_in_the_ending": 1, "outer_planes_before_relaxing": "Se, Mo at 1.7 Å", "on_the_relaxed_bare_face": "each element's outermost atom lies at a depth of 0.0 Å for Se and 1.7 Å for Mo", "hse06_gap_eV": 1.4, "r2scan_rvv10_gap_without_spin_orbit_coupling_eV": 1.0, "spin_orbit_coupling_included": true, "bare_ionisation_energy_eV": 5.4, "bare_electron_affinity_eV": 4.0}, "film": {"formula": "Mg4Nb2O9", "space_group": "P-3c1", "lattice_lengths_A": [5.138, 5.138, 13.939], "face": "(0001)", "cells_in_the_ending": 1, "outer_planes_before_relaxing": "Mg, O₃ at 0.9 Å, Nb at 1.7 Å, Mg at 2.4 Å", "on_the_relaxed_bare_face": "each element's outermost atom lies at a depth of 0.0 Å for Mg, 0.4 Å for O and 1.2 Å for Nb", "note": "The lattice lengths are the unstrained crystal's, and the bare levels the strained film's.", "hse06_gap_eV": 5.25, "r2scan_rvv10_gap_without_spin_orbit_coupling_eV": 4.14, "spin_orbit_coupling_included": true, "bare_ionisation_energy_eV": 6.05, "bare_electron_affinity_eV": 0.81}, "fit": "3 cells of Mg₄Nb₂O₉(0001) on 7 of MoSe₂(0001), with [10-10] along [5-4-10], in 66.4 Å² and 219 atoms; the film is strained by −1.6% and −1.6% in the plane and +1.1% along its normal", "values": {"valence_offset_eV": -0.69, "conduction_offset_eV": 3.16, "work_of_separation_J_per_m2": 0.43, "shortest_distance_across_A": 2.82, "interface_dipole_eV": -0.04, "alignment": "straddling (type I), with the lower conduction edge in MoSe₂ and the higher valence edge in MoSe₂"}, "standard_errors": {}, "definitions": {"valence_offset_eV": "The film's valence edge less the substrate's.", "conduction_offset_eV": "The film's conduction edge less the substrate's.", "work_of_separation_J_per_m2": "The energy to part the interface into two relaxed slabs, with the film still strained.", "shortest_distance_across_A": "The shortest distance between an atom of the substrate and one of the film.", "interface_dipole_eV": "How far joining raises the film's levels against the substrate's, from where a common vacuum level puts them."}, "search": ["the learned potential PET-MAD, with D3's dispersion, relaxed 32 placings, and has a work of separation of 0.60 J/m² for this one", "MoSe₂ ends, before relaxing and in one cell of its face, in Se, Mo at 1.7 Å", "Mg₄Nb₂O₉ ends, before relaxing and in one cell of its face, in Mg, O₃ at 0.9 Å, Nb at 1.7 Å, Mg at 2.4 Å"], "other_endings": [], "bonding": "shortest distance across 2.82 Å (Mg–Se, the film's atom first); contacts within 1.17 times their covalent radii and 0.7 Å of both atoms' shortest: Mg–Se 3.0 per nm² at 2.82–2.97 Å", "structure": {"cell_A": [[-1.655, 8.6, 0.0], [-6.62, -5.733, 0.0], [0.0, 0.0, 60.48]], "symbols": "Se Mo Se Se Mo Se Se Mo Se Se Mo Se Se Mo Se Se Mo Se Se Mo Se Se Mo Se Se Mo Se Se Mo Se Se Mo Se Se Mo Se Se Mo Se Se Mo Se Se Mo Se Se Mo Se Se Mo Se Se Mo Se Se Mo Se Se Mo Se Se Mo Se Se Mo Se Se Mo Se Se Mo Se Se Mo Se Se Mo Se Se Mo Se Se Mo Se Mg O O O Nb Mg O O O Mg Nb O O O Mg Mg O O O Nb Mg O O O Mg Nb O O O Mg Mg O O O Nb Mg O O O Mg Nb O O O Mg Mg O O O Nb Mg O O O Mg Nb O O O Mg Mg O O O Nb Mg O O O Mg Nb O O O Mg Mg O O O Nb Mg O O O Mg Nb O O O Mg Mg O O O Nb Mg O O O Mg Nb O O O Mg Mg O O O Nb Mg O O O Mg Nb O O O Mg Mg O O O Nb Mg O O O Mg Nb O O O Mg", "substrate_atoms": 84, "positions_from_the_learned_potential_A": [[-3.31, -1.91, 7.52], [-4.96, -0.96, 9.17], [-3.31, -1.91, 10.82], [-4.96, -0.96, 14.1], [-3.31, -1.91, 15.76], [-4.96, -0.96, 17.42], [-3.31, -1.91, 20.67], [-4.96, -0.96, 22.33], [-3.31, -1.91, 23.99], [-4.97, -0.98, 27.25], [-3.32, -1.95, 28.91], [-4.97, -0.98, 30.55], [-4.96, 0.96, 7.52], [-6.62, 1.91, 9.17], [-4.96, 0.95, 10.82], [-6.62, 1.91, 14.1], [-4.96, 0.96, 15.76], [-6.62, 1.91, 17.42], [-4.96, 0.96, 20.67], [-6.62, 1.91, 22.33], [-4.96, 0.96, 23.99], [-6.62, 1.89, 27.27], [-4.96, 0.92, 28.9], [-6.61, 1.89, 30.56], [-1.65, 0.96, 7.52], [-3.31, 1.91, 9.17], [-1.65, 0.95, 10.82], [-3.31, 1.91, 14.1], [-1.66, 0.96, 15.76], [-3.31, 1.91, 17.42], [-1.66, 0.96, 20.67], [-3.31, 1.91, 22.33], [-1.66, 0.96, 23.99], [-3.3, 1.88, 27.26], [-1.68, 0.92, 28.93], [-3.33, 1.88, 30.57], [-3.31, 3.82, 7.52], [-4.96, 4.78, 9.17], [-3.31, 3.82, 10.82], [-4.96, 4.78, 14.1], [-3.31, 3.82, 15.76], [-4.96, 4.78, 17.42], [-3.31, 3.82, 20.67], [-4.96, 4.78, 22.33], [-3.31, 3.82, 23.99], [-4.97, 4.74, 27.26], [-3.31, 3.79, 28.92], [-4.95, 4.76, 30.58], [-6.62, 3.82, 7.52], [-6.62, -3.82, 9.17], [-6.62, 3.82, 10.82], [-6.62, -3.82, 14.1], [-6.62, 3.82, 15.76], [-6.62, -3.82, 17.42], [-6.62, 3.82, 20.67], [-6.62, -3.82, 22.33], [-6.62, 3.82, 23.99], [-6.63, -3.86, 27.28], [-6.6, 3.8, 28.93], [-6.63, -3.84, 30.54], [-6.62, -1.91, 7.52], [-1.65, 4.78, 9.17], [-6.62, -1.91, 10.82], [-1.66, 4.78, 14.1], [-6.62, -1.91, 15.76], [-1.66, 4.78, 17.42], [-6.62, -1.91, 20.67], [-1.66, 4.78, 22.33], [-6.62, -1.91, 23.99], [-1.66, 4.75, 27.25], [-6.63, -1.92, 28.91], [-1.65, 4.74, 30.57], [-1.65, 6.69, 7.52], [-1.65, -0.96, 9.17], [-1.65, 6.69, 10.82], [-1.66, -0.96, 14.1], [-1.66, 6.69, 15.76], [-1.66, -0.96, 17.42], [-1.66, 6.69, 20.67], [-1.66, -0.96, 22.33], [-1.66, 6.69, 23.99], [-1.65, -0.99, 27.27], [-1.65, 6.65, 28.92], [-1.66, -1.01, 30.56], [-7.59, -0.43, 52.96], [-6.07, -4.55, 52.56], [-1.98, 2.23, 52.56], [-6.43, -1.84, 52.56], [-3.17, 3.39, 51.71], [-7.04, -3.3, 51.15], [-2.01, 6.76, 50.21], [-1.71, 3.67, 50.21], [-0.84, 0.69, 50.21], [-7.59, -0.43, 49.33], [-3.17, 3.39, 48.7], [-6.52, -1.59, 47.87], [-7.12, 1.07, 47.87], [-2.5, 4.96, 47.87], [-7.04, -3.3, 46.9], [-7.59, -0.43, 46.47], [-1.48, 3.59, 45.49], [-0.88, 0.93, 45.49], [-5.5, -2.95, 45.49], [-3.17, 3.39, 44.67], [-7.04, -3.3, 44.0], [-2.7, 4.79, 43.16], [-6.28, -1.67, 43.16], [-2.2, 2.28, 43.16], [-7.59, -0.43, 42.32], [-3.17, 3.39, 41.64], [-1.96, 6.52, 40.83], [-6.04, -0.18, 40.83], [-1.53, 3.83, 40.82], [-7.04, -3.3, 39.85], [-7.59, -0.43, 39.42], [-6.05, -4.52, 38.45], [-1.97, 2.19, 38.45], [-6.48, -1.83, 38.44], [-3.17, 3.39, 37.6], [-7.04, -3.3, 36.96], [-1.99, 6.75, 36.13], [-1.72, 3.68, 36.11], [-0.85, 0.69, 36.12], [-7.59, -0.44, 35.14], [-3.19, 3.39, 34.59], [-6.49, -1.59, 33.77], [-7.13, 1.08, 33.79], [-2.55, 4.95, 33.78], [-7.01, -3.31, 33.22], [-5.93, 4.35, 52.96], [-4.41, 0.23, 52.56], [-6.95, 1.27, 52.56], [-4.78, 2.94, 52.56], [-8.14, 2.43, 51.71], [-5.38, 1.48, 51.15], [-5.32, -2.8, 50.21], [-6.68, 2.72, 50.21], [-5.81, -0.26, 50.21], [-5.93, 4.35, 49.33], [-8.14, 2.44, 48.7], [-4.87, 3.19, 47.87], [-3.81, -2.75, 47.87], [-5.81, -4.6, 47.87], [-5.38, 1.48, 46.9], [-5.93, 4.35, 46.47], [-6.45, 2.63, 45.49], [-5.85, -0.02, 45.49], [-3.85, 1.83, 45.49], [-8.14, 2.43, 44.67], [-5.38, 1.48, 44.0], [-6.01, -4.77, 43.16], [-4.62, 3.11, 43.16], [-7.17, 1.32, 43.16], [-5.93, 4.35, 42.32], [-8.14, 2.44, 41.64], [-5.27, -3.03, 40.83], [-4.38, 4.59, 40.83], [-6.49, 2.88, 40.82], [-5.38, 1.48, 39.85], [-5.93, 4.35, 39.42], [-4.39, 0.26, 38.45], [-6.93, 1.23, 38.45], [-4.82, 2.95, 38.44], [-8.14, 2.44, 37.61], [-5.38, 1.48, 36.96], [-5.3, -2.79, 36.11], [-6.68, 2.73, 36.12], [-5.82, -0.27, 36.11], [-5.94, 4.35, 35.14], [-8.13, 2.42, 34.61], [-4.83, 3.18, 33.75], [-3.83, -2.71, 33.77], [-5.81, -4.64, 33.79], [-5.39, 1.48, 33.15], [-2.62, 0.52, 52.96], [-2.76, 5.0, 52.56], [-3.64, -2.55, 52.56], [-1.47, -0.88, 52.56], [-4.83, -1.39, 51.71], [-3.73, 6.26, 51.15], [-3.66, 1.98, 50.21], [-3.37, -1.11, 50.21], [-4.15, 4.51, 50.21], [-2.62, 0.52, 49.33], [-4.83, -1.39, 48.7], [-1.56, -0.63, 47.87], [-2.16, 2.03, 47.87], [-4.16, 0.18, 47.87], [-3.73, 6.26, 46.9], [-2.62, 0.52, 46.47], [-3.14, -1.19, 45.49], [-4.19, 4.75, 45.49], [-2.19, 6.6, 45.49], [-4.83, -1.39, 44.67], [-3.73, 6.26, 44.0], [-4.35, 0.01, 43.16], [-1.31, -0.72, 43.16], [-3.86, -2.5, 43.16], [-2.62, 0.52, 42.32], [-4.83, -1.39, 41.64], [-3.62, 1.74, 40.83], [-1.07, 0.77, 40.83], [-3.18, -0.94, 40.82], [-3.73, 6.26, 39.85], [-2.62, 0.52, 39.42], [-2.74, 5.04, 38.45], [-3.62, -2.59, 38.45], [-1.51, -0.87, 38.44], [-4.83, -1.39, 37.6], [-3.73, 6.26, 36.96], [-3.65, 1.99, 36.11], [-3.38, -1.09, 36.12], [-4.16, 4.51, 36.11], [-2.62, 0.53, 35.14], [-4.83, -1.37, 34.6], [-1.53, -0.63, 33.81], [-2.16, 2.07, 33.78], [-4.18, 0.16, 33.76], [-3.74, 6.28, 33.17]], "relaxed_positions_A": [[-3.31, -1.91, 7.52], [-4.96, -0.96, 9.17], [-3.31, -1.91, 10.82], [-4.96, -0.96, 14.1], [-3.31, -1.91, 15.76], [-4.96, -0.96, 17.42], [-3.31, -1.91, 20.67], [-4.96, -0.96, 22.33], [-3.31, -1.91, 23.99], [-4.95, -0.99, 27.24], [-3.3, -1.96, 28.9], [-4.95, -1.0, 30.56], [-4.96, 0.96, 7.52], [-6.62, 1.91, 9.17], [-4.96, 0.95, 10.82], [-6.62, 1.91, 14.1], [-4.96, 0.96, 15.76], [-6.62, 1.91, 17.42], [-4.96, 0.96, 20.67], [-6.62, 1.91, 22.33], [-4.96, 0.96, 23.99], [-6.61, 1.88, 27.26], [-4.94, 0.91, 28.9], [-6.6, 1.87, 30.56], [-1.65, 0.96, 7.52], [-3.31, 1.91, 9.17], [-1.65, 0.95, 10.82], [-3.31, 1.91, 14.1], [-1.66, 0.96, 15.76], [-3.31, 1.91, 17.42], [-1.66, 0.96, 20.67], [-3.31, 1.91, 22.33], [-1.66, 0.96, 23.99], [-3.29, 1.87, 27.25], [-1.66, 0.91, 28.92], [-3.3, 1.87, 30.58], [-3.31, 3.82, 7.52], [-4.96, 4.78, 9.17], [-3.31, 3.82, 10.82], [-4.96, 4.78, 14.1], [-3.31, 3.82, 15.76], [-4.96, 4.78, 17.42], [-3.31, 3.82, 20.67], [-4.96, 4.78, 22.33], [-3.31, 3.82, 23.99], [-4.95, 4.73, 27.25], [-3.29, 3.78, 28.91], [-4.94, 4.74, 30.58], [-6.62, 3.82, 7.52], [-6.62, -3.82, 9.17], [-6.62, 3.82, 10.82], [-6.62, -3.82, 14.1], [-6.62, 3.82, 15.76], [-6.62, -3.82, 17.42], [-6.62, 3.82, 20.67], [-6.62, -3.82, 22.33], [-6.62, 3.82, 23.99], [-6.61, -3.86, 27.26], [-6.59, 3.79, 28.92], [-6.61, -3.84, 30.54], [-6.62, -1.91, 7.52], [-1.65, 4.78, 9.17], [-6.62, -1.91, 10.82], [-1.66, 4.78, 14.1], [-6.62, -1.91, 15.76], [-1.66, 4.78, 17.42], [-6.62, -1.91, 20.67], [-1.66, 4.78, 22.33], [-6.62, -1.91, 23.99], [-1.65, 4.75, 27.25], [-6.61, -1.93, 28.9], [-1.64, 4.74, 30.58], [-1.65, 6.69, 7.52], [-1.65, -0.96, 9.17], [-1.65, 6.69, 10.82], [-1.66, -0.96, 14.1], [-1.66, 6.69, 15.76], [-1.66, -0.96, 17.42], [-1.66, 6.69, 20.67], [-1.66, -0.96, 22.33], [-1.66, 6.69, 23.99], [-1.64, -1.0, 27.26], [-1.64, 6.64, 28.91], [-1.65, -1.01, 30.56], [-7.59, -0.42, 52.92], [-6.08, -4.54, 52.51], [-1.99, 2.24, 52.51], [-6.44, -1.83, 52.51], [-3.18, 3.4, 51.66], [-7.04, -3.29, 51.11], [-2.01, 6.77, 50.16], [-1.72, 3.68, 50.16], [-0.85, 0.7, 50.16], [-7.59, -0.42, 49.29], [-3.18, 3.4, 48.65], [-6.53, -1.58, 47.83], [-7.13, 1.08, 47.82], [-2.51, 4.97, 47.83], [-7.04, -3.29, 46.85], [-7.59, -0.42, 46.42], [-1.49, 3.6, 45.45], [-0.89, 0.94, 45.45], [-5.51, -2.94, 45.44], [-3.18, 3.4, 44.62], [-7.04, -3.29, 43.96], [-2.7, 4.8, 43.11], [-6.28, -1.66, 43.11], [-2.21, 2.29, 43.11], [-7.59, -0.42, 42.27], [-3.18, 3.4, 41.6], [-1.97, 6.53, 40.78], [-6.04, -0.17, 40.78], [-1.54, 3.85, 40.78], [-7.04, -3.29, 39.8], [-7.59, -0.42, 39.37], [-6.05, -4.51, 38.4], [-1.98, 2.2, 38.4], [-6.48, -1.82, 38.4], [-3.18, 3.4, 37.57], [-7.04, -3.28, 36.93], [-2.01, 6.76, 36.07], [-1.72, 3.68, 36.06], [-0.85, 0.71, 36.07], [-7.6, -0.43, 35.1], [-3.18, 3.4, 34.56], [-6.49, -1.56, 33.71], [-7.18, 1.09, 33.73], [-2.53, 4.93, 33.72], [-7.02, -3.31, 33.29], [-5.94, 4.36, 52.92], [-4.42, 0.24, 52.51], [-6.95, 1.28, 52.51], [-4.78, 2.95, 52.51], [-8.14, 2.45, 51.66], [-5.39, 1.49, 51.11], [-5.32, -2.78, 50.16], [-6.68, 2.73, 50.16], [-5.81, -0.25, 50.16], [-5.94, 4.36, 49.29], [-8.15, 2.45, 48.65], [-4.87, 3.2, 47.83], [-3.82, -2.74, 47.82], [-5.82, -4.59, 47.83], [-5.39, 1.49, 46.85], [-5.94, 4.36, 46.42], [-6.46, 2.65, 45.45], [-5.85, -0.01, 45.45], [-3.85, 1.84, 45.44], [-8.15, 2.45, 44.62], [-5.39, 1.49, 43.96], [-6.01, -4.76, 43.11], [-4.63, 3.12, 43.11], [-7.18, 1.34, 43.11], [-5.94, 4.36, 42.27], [-8.15, 2.45, 41.6], [-5.28, -3.02, 40.78], [-4.39, 4.61, 40.78], [-6.5, 2.89, 40.78], [-5.39, 1.49, 39.8], [-5.94, 4.36, 39.37], [-4.4, 0.27, 38.4], [-6.94, 1.24, 38.4], [-4.83, 2.96, 38.4], [-8.15, 2.45, 37.57], [-5.39, 1.49, 36.93], [-5.33, -2.78, 36.06], [-6.68, 2.73, 36.07], [-5.82, -0.24, 36.06], [-5.94, 4.37, 35.1], [-8.14, 2.44, 34.58], [-4.83, 3.22, 33.69], [-3.86, -2.7, 33.71], [-5.79, -4.65, 33.72], [-5.41, 1.5, 33.25], [-2.63, 0.54, 52.92], [-2.77, 5.02, 52.51], [-3.64, -2.54, 52.51], [-1.47, -0.87, 52.51], [-4.83, -1.38, 51.66], [-3.73, 6.27, 51.11], [-3.67, 1.99, 50.16], [-3.37, -1.09, 50.16], [-4.16, 4.53, 50.16], [-2.63, 0.54, 49.29], [-4.84, -1.37, 48.65], [-1.56, -0.62, 47.83], [-2.16, 2.04, 47.82], [-4.16, 0.19, 47.83], [-3.73, 6.27, 46.85], [-2.63, 0.54, 46.42], [-3.15, -1.18, 45.45], [-4.2, 4.77, 45.45], [-2.2, 6.62, 45.44], [-4.84, -1.38, 44.62], [-3.73, 6.27, 43.96], [-4.36, 0.02, 43.11], [-1.32, -0.7, 43.11], [-3.87, -2.48, 43.11], [-2.63, 0.54, 42.27], [-4.84, -1.37, 41.6], [-3.62, 1.76, 40.78], [-1.08, 0.78, 40.78], [-3.19, -0.93, 40.78], [-3.73, 6.27, 39.8], [-2.63, 0.54, 39.37], [-2.74, 5.05, 38.4], [-3.63, -2.58, 38.4], [-1.52, -0.86, 38.4], [-4.84, -1.38, 37.57], [-3.73, 6.27, 36.93], [-3.67, 1.99, 36.05], [-3.37, -1.09, 36.05], [-4.16, 4.53, 36.05], [-2.63, 0.54, 35.1], [-4.85, -1.36, 34.56], [-1.53, -0.58, 33.75], [-2.18, 2.07, 33.71], [-4.18, 0.16, 33.7], [-3.74, 6.29, 33.31]], "largest_force_eV_per_A": 0.049}, "run_times": ["structure search with the learned potential PET-MAD and D3 (219 atoms): 351 s on 16 vCPUs (AMD EPYC).", "r²SCAN+rVV10 potentials and edges of a bulk crystal in our DFT code, 2 runs (6 to 30 atoms): 5 to 8 s each on 16 vCPUs (AMD EPYC).", "HSE06 band edges of a bulk crystal in our DFT code (6 atoms): 9 s on 16 vCPUs (AMD EPYC).", "HSE06 band edges of a bulk crystal in our DFT code (30 atoms): 11 s on 60 vCPUs (AMD EPYC).", "r²SCAN+rVV10 relaxation of a slab in our DFT code, 3 runs (84 to 219 atoms): 74 to 1,227 s each on 16 vCPUs (AMD EPYC).", "r²SCAN+rVV10 single point of a slab in our DFT code (219 atoms): 480 s on 60 vCPUs (Intel Xeon).", "r²SCAN+rVV10 single point of a slab in our DFT code, 2 runs (84 to 135 atoms): 147 to 176 s each on 16 vCPUs (AMD EPYC, Intel Xeon)."]}